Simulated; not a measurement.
{"property": "nucleation of a metal on a surface: a small cluster, flat against heaped", "metal": "Mg", "atoms": 2, "substrate": "Ru(0001), with a full layer of H in fcc hollows", "series": ["Mg clusters on Ru(0001), with a full layer of H in fcc hollows, by the number of atoms", "Clusters of 2 atoms on Ru(0001), with a full layer of H in fcc hollows, by the metal", "Clusters of 2 Mg atoms, by the substrate"], "slab": "The slab was cut from the bulk crystal, with 4 atomic layers. The lowest 2 are held at the bulk's places. Its cell has 80 atoms.", "method": "Plane-wave PAW DFT, with a dipole correction, a 3×3 k-mesh and 0.15 eV of Gaussian smearing, from which the energies are extrapolated to none. r²SCAN+rVV10 (cutoff 510 eV) chose the structures. RPBE (510 eV) and PBEsol (510 eV) relaxed those again wherever they give a value, with no wider search. All are on r²SCAN+rVV10's lattice. In the DFT code each final energy had a search for lower electronic states with collinear spins, which doesn't try every magnetic order. There is no spin–orbit, zero-point or thermal term, and no vibrations were calculated. The free atom is in each method's lowest state, which needn't be the real atom's.", "search": "The learned potentials PET-MAD-S v1.6.0 and PET-OMat-S v1.0.0 (with D3) and a third one relaxed 350 random, grown and altered starts, and any that split or came within 4.3 Å of its periodic image was dropped. r²SCAN+rVV10 at 450 eV on a 2×2 k-mesh shifted off Γ began to relax 4 of their low structures, and went on with 3, of which 2 had the full settings. A potential also chose some of the relaxations' steps, but every structure here ends on DFT's own forces (at most 0.06 eV/Å, or 0.08 in the other relaxed methods).", "definitions": "A cluster is heaped if an atom sits on top of others, or stands over 1.2 Å above one and clearly further from the slab, so an upright one counts. Any other is called flat, and can be tilted, puckered or even three-dimensional. Either may be a saddle. One under which a bond of the slab has parted counts apart, as reacted. Reactions, alloying and defects weren't searched for. But for their difference, the energies are of the lower of flat and heaped, and a positive binding is a gain.", "known_errors": "This method missed our own marks against measurements. In r²SCAN+rVV10, dimers' binding on metals had a median error of 47% (0.09 eV; always guessing the measured median gives 34%), too strong in 6 of 14, with the right sign in 10 of 11 changes over 0.1 eV. Lone atoms' binding, nearly all on metals, had a median error of 26% (0.53 eV; always guessing the measured median gives 15%), too strong in 21 of 26, with the right sign in 48 of 62 changes over 0.1 eV. Whether the flat cluster of six is the lower gave the observed wetting in 50 of 59 pairs, and wrongly said 'wets' in 9 and 'does not wet' in 0, while guessing that metals alone are wetted gets 50. No nitride, silica or passivated face was among these. A search of twice the effort from another seed, on 25 random pairs of this sort, ended over 0.1 eV lower for 8 of 129 structures and as much higher for 1 (by at most 1.2 eV, or 11% of that one's binding against free atoms). It found 6 forms that the first hadn't, and missed 3. With a denser mesh (and a metal one layer thicker) or a wider sheet, the binding per atom of 12 clusters of four against free atoms moved by at most 0.09 eV (2%). Heaped less flat moved by at most 0.11 eV (10% of its mean size), but for one case whose new search missed the lowest heap, by 2.0 eV.", "energies_eV": {"binding per atom, against lone adatoms": {"r²SCAN+rVV10": 0.09, "RPBE": 0.16, "PBEsol": 0.07}, "binding of the last atom, against a lone adatom": {"r²SCAN+rVV10": 0.18, "RPBE": 0.32, "PBEsol": 0.14}, "energy per atom over the bulk metal": {"r²SCAN+rVV10": 0.09, "RPBE": 0.28, "PBEsol": 0.11}, "binding per atom, against free atoms": {"r²SCAN+rVV10": 1.72, "RPBE": 1.05, "PBEsol": 1.6}}, "agreement_on_the_sign": {"binding per atom, against lone adatoms": "all 3 methods agree"}, "forms_not_found": {"heaped": "The potentials' search gave no heaped structure, so DFT tried none."}, "structures_in_r²SCAN+rVV10": {"surface_cell_ang": [[10.79, 0.0], [-5.39, 9.34]], "flat": {"shape": "a line", "raised_atoms": 0, "distances_between_neighbours_ang": [2.88], "each_atom's_nearest_in_the_slab_ang": ["H 2.03, H 2.07, H 2.18, Ru 2.76, Ru 2.85, Ru 2.85", "H 2.03, H 2.07, H 2.18, Ru 2.76, Ru 2.85, Ru 2.85"], "heights_over_the_clean_slab's_highest_atom_but_H_ang": [2.36, 2.36], "largest_move_of_a_slab_atom_but_H_ang": 0.05, "atoms'_Hirshfeld_moments_muB": [0.2, 0.2], "moment_of_the_cell_muB": 0.6, "work_function_eV": 3.91, "binding_within_the_cluster_lifted_off_and_frozen_eV": -0.06, "binding_of_that_frozen_cluster_to_the_slab_eV": 3.51, "distance_to_its_periodic_image_ang": 7.9, "atoms_from_its_middle_ang": ["Mg -0.72 1.25 0.00", "Mg 0.72 -1.25 0.00"], "nearest_slab_atoms_ang": ["H -2.08 1.96 -1.32", "H 0.66 -2.78 -1.32", "H 0.68 2.02 -1.32", "H 2.09 -0.42 -1.32", "H -0.83 -0.48 -1.33", "Ru -0.69 2.74 -2.32", "Ru 2.03 -1.97 -2.32", "Ru -0.72 -1.99 -2.34", "Ru -2.08 0.37 -2.34", "Ru 0.67 0.39 -2.33", "H -0.70 4.25 -1.29", "H 3.33 -2.73 -1.29", "H -2.02 -2.74 -1.30", "H -3.38 -0.39 -1.30"]}}, "lone_adatom": {"binding_against_the_free_atom_eV": {"r²SCAN+rVV10": 1.63, "RPBE": 0.89, "PBEsol": 1.54}, "in_r²SCAN+rVV10": {"each_atom's_nearest_in_the_slab_ang": ["H 2.02, H 2.02, H 2.02, Ru 2.71, Ru 2.71, Ru 2.71"], "heights_over_the_clean_slab's_highest_atom_but_H_ang": [2.22], "largest_move_of_a_slab_atom_but_H_ang": 0.05, "bader_charge_e": 1.32, "atoms'_Hirshfeld_moments_muB": [-0.2], "moment_of_the_cell_muB": -0.2, "work_function_eV": 3.98}}, "free_atom's_unpaired_electrons": {"r²SCAN+rVV10": 0.0, "RPBE": 0.0, "PBEsol": 0.0}, "bulk_metal_cohesive_energy_eV": {"r²SCAN+rVV10": 1.82, "RPBE": 1.33, "PBEsol": 1.72}, "clean_slab_in_r²SCAN+rVV10": {"work_function_eV": 5.06}, "run_times": ["relaxations with a learned potential, and not DFT, 5 runs (81 to 82 atoms): 1 to 12 s each on one shared H100.", "search for a cluster's structures on the learned potential PET-MAD-S v1.6.0, 2 runs (81 to 82 atoms): 134 to 279 s each on 8 vCPUs (AMD EPYC, Intel Xeon).", "search for a cluster's structures on the learned potential PET-OMat-S v1.0.0, 2 runs (81 to 82 atoms): 95 to 131 s each on 8 vCPUs (AMD EPYC, Intel Xeon).", "r²SCAN+rVV10 points of a first look at a cluster, in the DFT code, 3 runs (81 to 82 atoms): 10 to 11 s each on one H100.", "r²SCAN+rVV10 points of a first look at a cluster (first steps chosen on PET-MAD-S v1.6.0, corrected to them), in the DFT code, 2 runs (81 to 82 atoms): 19 to 26 s each on one H100.", "r²SCAN+rVV10 points of a first look at a cluster (first steps chosen on PET-OMat-S v1.0.0, corrected to them), in the DFT code, 3 runs (81 to 82 atoms): 16 to 27 s each on one H100.", "r²SCAN+rVV10 points that relax a cluster (first steps chosen on PET-MAD-S v1.6.0, corrected to them), in the DFT code (82 atoms): 15 s on one H100.", "r²SCAN+rVV10 points that relax a cluster, with the search for lower states (first steps chosen on PET-OMat-S v1.0.0, corrected to them), in the DFT code (82 atoms): 91 s on one H100.", "r²SCAN+rVV10 points that relax a cluster, with the search for lower states (first steps chosen on PET-MAD-S v1.6.0, corrected to them), in the DFT code, 2 runs (81 to 82 atoms): 95 to 118 s each on one H100.", "RPBE points that relax a cluster, with the search for lower states (first steps chosen on PET-MAD-S v1.6.0, corrected to them), in the DFT code, 2 runs (81 to 82 atoms): 35 to 47 s each on one H100.", "PBEsol points that relax a cluster, with the search for lower states (first steps chosen on PET-MAD-S v1.6.0, corrected to them), in the DFT code, 2 runs (81 to 82 atoms): 36 to 38 s each on one H100.", "r²SCAN+rVV10 single points of a cluster lifted off its slab, with the search for lower states, in the DFT code (2 atoms): 17 s on one H100.", "r²SCAN+rVV10 relaxation of a clean slab (80 atoms): 507 s on 16 vCPUs (AMD EPYC).", "test of whether clusters break a slab's bonds, on the learned potential PET-MAD-S v1.6.0 (84 atoms): 136 s on 4 vCPUs (AMD EPYC).", "test of whether clusters break a slab's bonds, on the learned potential PET-OMat-S v1.0.0 (84 atoms): 90 s on 4 vCPUs (AMD EPYC).", "drawing of a cluster's random starts, 14 runs (81 to 86 atoms): 2 to 4 s each on 4 vCPUs (AMD EPYC, Intel Xeon).", "RPBE relaxation of a clean slab, 2 runs (80 atoms): 26 to 483 s each on 16 vCPUs (AMD EPYC).", "PBEsol relaxation of a clean slab, 2 runs (80 atoms): 29 to 568 s each on 16 vCPUs (AMD EPYC).", "r²SCAN+rVV10 single point of a clean slab, with the search for lower states, in the DFT code (80 atoms): 492 s on 16 vCPUs (AMD EPYC).", "r²SCAN+rVV10 states of a free atom in the DFT code (1 atoms): 47 s on 8 vCPUs (AMD EPYC).", "r²SCAN+rVV10 relaxation of a bulk metal in the DFT code (2 atoms): 13 s on 8 vCPUs (AMD EPYC).", "RPBE single point of a clean slab, with the search for lower states, in the DFT code (80 atoms): 256 s on 16 vCPUs (AMD EPYC).", "RPBE states of a free atom in the DFT code (1 atoms): 10 s on 8 vCPUs (AMD EPYC).", "RPBE relaxation of a bulk metal in the DFT code (2 atoms): 11 s on 8 vCPUs (AMD EPYC).", "PBEsol single point of a clean slab, with the search for lower states, in the DFT code (80 atoms): 253 s on 16 vCPUs (AMD EPYC).", "PBEsol states of a free atom in the DFT code (1 atoms): 8 s on 8 vCPUs (AMD EPYC).", "PBEsol relaxation of a bulk metal in the DFT code (2 atoms): 9 s on 8 vCPUs (AMD EPYC)."]}